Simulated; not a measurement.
{"series": "Defects on a site of O in bixbyite In2O3, at the charge +1", "what_changes": "the guest", "about": "These values are gathered from the members' own records, and the series may have further members that aren't given here. A pair of members is compared in the methods that have both. The methods disagree on it if two put it in opposite orders, each by more than any stated margin, and it's otherwise too close to tell if one is within that margin. Signs are counted likewise. A percentage is null where the mean size is within the margin. Agreement between methods doesn't show that they're right.", "quantities": [{"quantity": "the relaxation volume with the Fermi level tied to the conduction band's edge, in Å³", "methods_and_checks": ["Plane-wave PAW DFT, from supercells' stresses, with each method on its own lattice. Against measurements, and as a share of their mean size, HSE06 missed the volumes of 12 dopants in Si, Ge, GaAs and diamond by 20% on average, the pressure shifts of 16 levels in Si, Ge, GaAs and InP by 19%, and the traceless dipoles of 6 defects in Si and diamond by 26%, with every clear sign right. Most of those levels' shifts are largely the band's own. No other host was checked, and so no oxide or nitride."], "members": [{"member": "As on a site of O", "HSE06": 24.3, "DD-r²SCAN": 23.3, "r²SCAN": 23.6}, {"member": "Br on a site of O", "HSE06": 22.3, "DD-r²SCAN": 21.6, "r²SCAN": 21.9}, {"member": "Cl on a site of O", "HSE06": 18.1, "DD-r²SCAN": 17.5, "r²SCAN": 17.7}, {"member": "F on a site of O", "HSE06": 8.1, "DD-r²SCAN": 7.6, "r²SCAN": 7.6}, {"member": "P on a site of O", "HSE06": 22.1, "DD-r²SCAN": 21.2, "r²SCAN": 21.5}, {"member": "a vacancy of O", "HSE06": 9.6, "DD-r²SCAN": 7.6, "r²SCAN": 9.9}], "agreement": {"margin": 0.7, "all methods": {"on_each_member's_sign": {"agree": 6, "disagree": 0}, "on_each_pair's_order": {"agree": 13, "disagree": 0, "too_close_to_tell": 2}}, "DD-r²SCAN against HSE06": {"on_each_member's_sign": {"agree": 6, "disagree": 0}, "on_each_pair's_order": {"agree": 13, "disagree": 0, "too_close_to_tell": 2}, "mean_difference": -0.95, "mean_absolute_difference_as_percent_of_the_mean_size": 5.5, "mean_absolute_difference_in_changes_between_members_as_percent_of_their_mean_size": 7.2}, "r²SCAN against HSE06": {"on_each_member's_sign": {"agree": 6, "disagree": 0}, "on_each_pair's_order": {"agree": 14, "disagree": 0, "too_close_to_tell": 1}, "mean_difference": -0.383, "mean_absolute_difference_as_percent_of_the_mean_size": 2.8, "mean_absolute_difference_in_changes_between_members_as_percent_of_their_mean_size": 4.6}}}]}